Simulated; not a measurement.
{"material": "amorphous Si₉₅Sc₅ oxynitride with 12% N", "family": "silicate, aluminate and oxynitride glasses", "design": {"Al": 0, "Mg": 0, "Sr": 0, "La": 0, "Y": 0, "Sc": 5, "Ta": 0, "Ti": 0, "nitrogen": 12}, "nominal_atomic_percent": {"Si": 33.18, "Sc": 1.75, "O": 57.27, "N": 7.81}, "method": "One small cell of this glass, which a learned potential quenched from the melt. r²SCAN in the DFT code relaxed the atoms without spin, in a cell whose volume the potential had set, and HSE06 was run on the result. A gap lies between a cell's highest filled and lowest empty levels at Γ, so tail and defect states count. The formation energy is from the elements' crystals and O₂ and N₂ molecules, with no correction. The quench is many orders of magnitude faster than any real melt's, and the glass has no hydrogen or pores, so a deposited film may be denser or lighter. This composition may crystallise, unmix or lose nitrogen when it is really melted.", "check_against_measurements": "None of these values has been checked against measurements.", "atoms_in_the_cell": {"N": 7, "O": 47, "Sc": 1, "Si": 28}, "shows_crystalline_order": false, "formation_energy_ev_per_atom": -2.635, "r2scan_gap_ev": 4.235, "hse06_gap_ev": 5.232, "relaxation": {"converged": true, "steps": 5, "energy_change_ev": -0.078, "largest_force_left_ev_per_angstrom": 0.05}, "structure_from_the_learned_potential": {"cubic_cell_side_angstrom": 10.555, "positions_angstrom": {"N": [[3.865, 9.294, 8.957], [0.939, 7.102, 2.232], [3.253, 6.791, 7.644], [8.828, 1.106, 9.272], [1.436, 8.033, 9.364], [8.72, 0.602, 4.135], [9.627, 1.465, 1.06]], "O": [[2.787, 4.893, 5.648], [6.76, 2.38, 4.77], [4.33, 0.76, 0.247], [3.889, 3.107, 1.386], [3.63, 7.559, 1.583], [5.378, 1.501, 2.694], [2.422, 1.099, 5.201], [1.553, 2.358, 7.395], [6.648, 3.707, 2.443], [8.351, 3.762, 10.114], [2.684, 5.357, 0.673], [4.653, 8.629, 6.179], [1.746, 4.92, 8.102], [10.163, 5.887, 10.064], [7.778, 5.549, 3.859], [0.974, 0.035, 9.897], [6.31, 10.527, 9.099], [1.959, 10.27, 7.518], [6.799, 7.827, 4.717], [7.676, 6.353, 9.7], [4.801, 8.921, 3.446], [9.117, 3.206, 3.072], [0.217, 9.211, 3.922], [0.137, 3.105, 9.522], [2.116, 3.253, 3.719], [9.273, 8.978, 5.997], [2.707, 3.173, 9.689], [6.634, 4.992, 7.84], [4.305, 4.038, 7.525], [8.355, 6.82, 7.1], [10.138, 6.807, 4.82], [9.454, 9.223, 0.213], [3.079, 5.663, 3.244], [5.501, 9.12, 0.726], [6.363, 2.477, 8.541], [2.873, 0.966, 2.522], [4.634, 3.696, 4.183], [0.402, 7.036, 7.138], [6.291, 7.157, 2.247], [4.986, 4.417, 9.941], [6.204, 10.395, 5.058], [8.557, 5.322, 1.49], [8.837, 7.766, 2.86], [7.657, 0.953, 6.833], [0.064, 0.586, 5.993], [0.477, 1.332, 3.358], [5.909, 7.535, 8.16]], "Sc": [[0.063, 7.619, 0.34]], "Si": [[1.517, 0.94, 6.563], [8.711, 5.335, 10.438], [3.169, 4.372, 4.173], [4.126, 1.524, 1.653], [4.431, 8.109, 7.735], [9.872, 10.12, 4.962], [5.051, 8.198, 1.99], [9.537, 1.627, 2.831], [10.399, 7.67, 3.433], [1.602, 6.881, 8.179], [9.328, 2.475, 10.186], [7.372, 0.94, 5.213], [2.052, 9.598, 9.018], [5.83, 2.828, 3.531], [1.472, 3.315, 8.691], [7.3, 1.104, 8.426], [9.634, 7.406, 6.269], [7.443, 7.088, 3.406], [5.629, 3.917, 8.505], [7.157, 6.491, 8.161], [1.999, 1.642, 3.71], [9.889, 0.147, 10.392], [3.208, 5.142, 7.157], [3.574, 4.087, 0.161], [5.593, 8.932, 4.876], [5.031, 10.047, 10.012], [2.502, 6.439, 1.945], [8.076, 4.411, 2.73]]}}, "structure_relaxed_by_dft": {"cubic_cell_side_angstrom": 10.555, "positions_angstrom": {"N": [[3.865, 9.285, 8.952], [0.954, 7.112, 2.224], [3.25, 6.796, 7.613], [8.819, 1.116, 9.297], [1.43, 8.022, 9.36], [8.728, 0.606, 4.148], [9.645, 1.479, 1.074]], "O": [[2.792, 4.893, 5.632], [6.762, 2.371, 4.749], [4.313, 0.745, 0.246], [3.873, 3.099, 1.394], [3.647, 7.556, 1.574], [5.375, 1.498, 2.674], [2.428, 1.114, 5.215], [1.538, 2.342, 7.421], [6.65, 3.708, 2.447], [8.331, 3.767, 10.132], [2.695, 5.364, 0.687], [4.668, 8.617, 6.159], [1.743, 4.946, 8.084], [10.136, 5.903, 10.081], [7.787, 5.557, 3.864], [0.994, 0.028, 9.904], [6.314, 10.519, 9.102], [1.958, 10.251, 7.51], [6.833, 7.85, 4.686], [7.648, 6.354, 9.702], [4.822, 8.924, 3.424], [9.112, 3.215, 3.08], [0.217, 9.206, 3.934], [0.116, 3.135, 9.526], [2.11, 3.254, 3.707], [9.283, 8.978, 6.014], [2.69, 3.189, 9.69], [6.62, 4.98, 7.831], [4.297, 4.029, 7.522], [8.346, 6.811, 7.103], [10.126, 6.809, 4.825], [9.467, 9.235, 0.246], [3.107, 5.666, 3.245], [5.517, 9.116, 0.714], [6.355, 2.476, 8.555], [2.869, 0.958, 2.535], [4.642, 3.69, 4.172], [0.385, 7.033, 7.157], [6.312, 7.156, 2.235], [4.981, 4.4, 9.947], [6.211, 10.393, 5.048], [8.54, 5.338, 1.497], [8.868, 7.762, 2.836], [7.634, 0.957, 6.832], [0.066, 0.577, 6.0], [0.477, 1.334, 3.38], [5.899, 7.518, 8.139]], "Sc": [[0.056, 7.637, 0.33]], "Si": [[1.52, 0.935, 6.567], [8.684, 5.341, 10.441], [3.181, 4.361, 4.157], [4.111, 1.513, 1.656], [4.432, 8.112, 7.713], [9.879, 10.116, 4.968], [5.074, 8.192, 1.978], [9.541, 1.644, 2.853], [10.421, 7.662, 3.435], [1.596, 6.858, 8.18], [9.316, 2.491, 10.201], [7.367, 0.941, 5.209], [2.039, 9.588, 9.016], [5.826, 2.817, 3.513], [1.449, 3.331, 8.695], [7.3, 1.106, 8.431], [9.625, 7.401, 6.272], [7.471, 7.092, 3.383], [5.617, 3.912, 8.51], [7.149, 6.474, 8.158], [2.003, 1.641, 3.722], [9.898, 0.151, 10.412], [3.215, 5.148, 7.135], [3.567, 4.09, 0.168], [5.608, 8.928, 4.855], [5.032, 10.038, 10.009], [2.517, 6.449, 1.961], [8.068, 4.419, 2.739]]}}, "run_times": ["a learned potential's quench at 7 K/ps in LAMMPS, 4 melts to a run, 4 runs (398 atoms): 4,604 to 5,742 s each on 4 vCPUs (AMD EPYC).", "a learned potential's quench of 6 small cells in LAMMPS (80 atoms): 243 s on 4 vCPUs (AMD EPYC).", "r²SCAN relaxation, 6 runs (80 to 83 atoms): 16 to 62 s each on 16 vCPUs (AMD EPYC, Intel Xeon).", "r²SCAN single point, 6 runs (80 to 83 atoms): 6 to 21 s each on 16 vCPUs (AMD EPYC, Intel Xeon).", "HSE06 single point, 6 runs (80 to 83 atoms): 17 to 35 s each on 16 vCPUs (AMD EPYC, Intel Xeon)."]}